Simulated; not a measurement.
{"formula": "Sr3Lu4O9", "space_group": "R3", "property": "surface energy and band edges", "of": {"face": "(0 1 -1 5)", "terminations": ["LuO, with O at 0.24 Å and LuO at 0.74 Å beneath it as cut", "LuO, with O at 0.13 Å and LuO at 0.68 Å beneath it as cut"]}, "method": {"name": "r²SCAN on a slab", "program": "dft"}, "notes": ["The cut breaks 8.7 Lu–O (2.16 to 2.18 Å) and 8.7 Sr–O (2.49 to 2.89 Å) bonds per nm², for the two new faces together.", "The slab's two sides differ, so its energy and stress are their means, and any pair of numbers is in the order of the terminations.", "The slab is bare and stoichiometric. A learned potential (PET-OMat) chose its cut.", "The remaining notes are on the crystal's structure and ground state.", "The gap in r²SCAN is typically 20 to 30% too narrow, by our tests."], "caution": "Some of these results are doubtful; see the notes after them.", "values": {"mean_surface_energy_J_per_m2": null, "ionisation_energy_eV": null, "electron_affinity_eV": null}, "structure": {"cell": {"a": 5.862, "c": 24.71}, "sites": [["Sr", "3a", 0, 0, 0], ["Sr", "3a", 0, 0, 0.1704], ["Sr", "3a", 0, 0, 0.568], ["Lu", "3a", 0, 0, 0.3047], ["Lu", "3a", 0, 0, 0.4296], ["Lu", "3a", 0, 0, 0.743], ["Lu", "3a", 0, 0, 0.8685], ["O", "9b", 0.0218, 0.6133, 0.0351], ["O", "9b", 0.0821, 0.3449, 0.4775], ["O", "9b", 0.0875, 0.7491, 0.9188]], "relaxed_in": "r²SCAN", "starting_structure": "a guess, made by putting other elements into another crystal's structure, and relaxing or resizing it with learned potentials", "slab": {"atoms": 80, "thickness_A": 17.7, "surface_cell": {"a": 5.86, "b": 12.17, "gamma": 76.1}}}, "ground_state": {"method": "r²SCAN", "program": "dft", "energy_above_hull_meV_per_atom": 53, "magnetic_order": "none"}, "notes_on_the_results": {"notes": ["As cut, the slab has an electric field inside, from a polar cut or from charge that passes between its sides, and it wasn't relaxed. Another termination of this face needn't have one. Such a field tilts a slab's levels, and makes its energy depend on its thickness. So its figures are unreliable, and none is given as a value."], "on_the_method": {"known_error": "None applies, since it gives no value."}}, "run_times": {"this_property": ["The learned potential PET-OMat, first guess at the structure, which DFT may not use (16 atoms): 7 s on 4 vCPUs (AMD EPYC).", "The learned potential PET-OMat, screening and relaxations of candidate slabs, 6 runs (at most 128 atoms): from 1.8 min (1 face) to 12 min (15 faces) on 16 vCPUs (AMD EPYC), summing to 28 min.", "r²SCAN single point, 26 runs: from 22 s (48 atoms, 16 k-points, cell with vacuum) to 15 min (128 atoms, 30 k-points, cell with vacuum) on 16 vCPUs, summing to 1.7 h.", "r²SCAN single point, 7 runs (16 atoms): from 25 s (48 k-points) to 68 s (135 k-points) on 4 vCPUs (AMD EPYC), summing to 4.2 min.", "r²SCAN relaxation in a fixed cell, 3 runs (cell with vacuum): from 41 s (48 atoms, 6 k-points, 7 steps) to 4.9 min (80 atoms, 28 k-points, 4 steps) on 16 vCPUs (AMD EPYC), summing to 10 min.", "r²SCAN single point with band energies (80 atoms, 60 k-points, bands at 22 k-points, cell with vacuum): 9.8 min on 16 vCPUs (AMD EPYC).", "r²SCAN single point with band energies, 2 runs (16 atoms, bands at 1 k-point): 10 s (25 k-points) and 11 s (32 k-points) on 4 vCPUs (AMD EPYC).", "HSE06 single point, 2 runs: 17 s (16 atoms, 25 k-points) and 3.2 min (48 atoms, 8 k-points, cell with vacuum) on 16 vCPUs (AMD EPYC).", "Together these used 41 vCPU-hours.", "These runs were for 10 cuts of its faces together."]}}